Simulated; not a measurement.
{"material": "P-3m1 Co₂AlSi₂(01-11) on P4/nmm Bi₂OS₂(001)", "family": "metals on semiconductors and insulators", "design": {"substrate": "Bi2OS2", "film": "Co2AlSi2", "fit": 1}, "method": "One abrupt interface between two stoichiometric slabs in vacuum, at 0 K, with the film strained to the substrate. Indices are on the axes of each space group's standard setting. Each crystal was relaxed beforehand in r²SCAN+rVV10 in VASP. The learned potential PET-MAD ranked its faces and endings, and with D3 chose the arrangement, and but for magnetic metals and some other magnets set the film's thinning and inner displacements and each slab's far face, which DFT holds as they are. r²SCAN+rVV10 in our DFT code (PAW, 480 eV, dipole correction) relaxed up to 6 Å on each side of the interface, and the same atoms of each slab alone, for up to three pairs of endings. The values are those of the pair with the highest work of separation less the cost of its two cuts, which is the potential's less what the bare slabs gain in DFT. Band edges are those of the unstrained bulk crystals in HSE06, plus any spin–orbit shift, lined up by the atoms' potentials in each slab's middle, and followed to the interface along any field there. The spin–orbit shifts of Bi₂OS₂ are HSE06's own, on that build. They're how far the whole zone's edges move, against the mean potential, when the coupling is turned on.", "check_against_measurements": {"summary": "The barriers were compared with published measurements on 249 pairs, whatever face was measured and with a pair's two barriers related by its measured gap, and were 0.45 eV off for electrons and 0.53 for holes (root mean square), with the largest misses on wide gaps. Their differences between two substrates under one metal beat predicting none, though for electrons only narrowly without the gaps of over 5 eV, but those between two metals on one substrate didn't: they were 0.44 eV off against 0.38, though 70% of those measured at 0.2 eV or more had the right sign. The works were compared with those of 62 pairs, mostly from liquid drops on ceramics or glass and then raised by 28% (the median by which the solid metals' calculated surface energies exceed their liquids' measured surface tensions), and were 0.76 J/m² too high on average, most of all on nitrides, SiC and diamond, and their differences were worse than predicting none (1.04 against 0.54 J/m²). The dipole is unchecked. Where two metals' barriers were calculated to differ by 0.65 eV or more, the measured difference was typically a third of that, so a ranking of metals is the calculation's, and may not hold in real contacts. The 25 electron barriers that were calculated at 0.6 eV or less, with 1.5 eV or more for holes, were 0.5 eV too low on average. About a fifth of the library was added after this comparison: most of its magnets, ordered alloys and semimetals, every crystal of over 24 atoms, and those with Pr, Nd or a noble gas. Eleven electron barriers with those metals, seven of them Cr's, were then 0.77 eV off, or 0.43 without Cr on BN, which was 2.2 eV too low. Three more were stopped unfinished.", "properties": {"electron barrier": {"bar": "missed, with an error in a change of substrate of 0.63 eV, against a bar of 0.40 and 1.31 for predicting no change", "least_change_taken_as_resolved": "0.65 eV"}, "hole barrier": {"bar": "missed, with an error in a change of substrate of 0.80 eV, against a bar of 0.40 and 1.71 for predicting no change", "least_change_taken_as_resolved": "0.8 eV"}}, "failed": {"a barrier's change between two metals on one substrate": "an error of 0.44 eV, against a bar of 0.40 and 0.38 for predicting no change", "work of separation": "an error in a change of 1.04 J/m², against a bar of 0.45 and 0.54 for predicting no change"}}, "known_limit": "Against measurements of liquid metals on crystals with a gap, this method's works of separation did worse than predicting no change. They are those of ideal, clean faces, and can be many times the measured ones, above all on diamond, SiC and nitrides.", "warnings": ["Nothing tests how far the two crystals would react in time, or whether this interface could be grown. Other faces, endings or oxygen contents can give very different values."], "caution": "Some of these results are doubtful; see the notes after them.", "substrate": {"formula": "Bi2OS2", "space_group": "P4/nmm", "lattice_lengths_A": [3.951, 3.951, 13.92], "face": "(001)", "cells_in_the_ending": 1, "outer_planes_before_relaxing": "S, Bi at 0.4 Å, S at 2.9 Å", "on_the_relaxed_bare_face": "each element's outermost atom lies at a depth of 0.0 Å for S, 0.3 Å for Bi and 5.4 Å for O", "hse06_gap_eV": 0.66, "r2scan_rvv10_gap_without_spin_orbit_coupling_eV": 1.16, "spin_orbit_coupling_included": true, "bare_ionisation_energy_eV": 5.43, "bare_electron_affinity_eV": 4.77}, "film": {"formula": "Co2AlSi2", "space_group": "P-3m1", "lattice_lengths_A": [3.884, 3.884, 4.58], "face": "(01-11)", "cells_in_the_ending": 1, "outer_planes_before_relaxing": "Si, Co at 0.4 Å, Al at 0.9 Å, Co at 1.3 Å", "on_the_relaxed_bare_face": "each element's outermost atom lies at a depth of 0.0 Å for Si, 0.2 Å for Co and 0.3 Å for Al", "note": "The lattice lengths are the unstrained crystal's, and the bare levels the strained film's.", "bare_work_function_eV": 4.83}, "fit": "2 cells of Co₂AlSi₂(01-11) on 3 of Bi₂OS₂(001), with [2-1-10] along [100], in 46.8 Å² and 110 atoms; the film is strained by +4.3% and +1.7% in the plane and −2.4% along its normal", "values": {"electron_barrier_eV": null, "hole_barrier_eV": null, "work_of_separation_J_per_m2": 0.96, "shortest_distance_across_A": 2.29, "interface_dipole_eV": null}, "standard_errors": {"electron_barrier_eV": null, "hole_barrier_eV": null, "interface_dipole_eV": null}, "definitions": {"electron_barrier_eV": "The substrate's conduction edge less the Fermi level.", "hole_barrier_eV": "The Fermi level less the substrate's valence edge.", "work_of_separation_J_per_m2": "The energy to part the interface into two relaxed slabs, with the film still strained.", "shortest_distance_across_A": "The shortest distance between an atom of the substrate and one of the film.", "interface_dipole_eV": "How far joining raises the film's levels against the substrate's, from where a common vacuum level puts them.", "standard_errors": "Rough allowances for tied endings, a field in a slab, charge in r²SCAN's bands or a semimetal's gap on the k-mesh. They aren't statistical, and leave out the method's own error."}, "search": ["the learned potential PET-MAD, with D3's dispersion, relaxed 32 placings, and has a work of separation of 1.06 J/m² for this one", "Bi₂OS₂ ends, before relaxing and in one cell of its face, in S, Bi at 0.4 Å, S at 2.9 Å", "Co₂AlSi₂ ends, before relaxing and in one cell of its face, in Si, Co at 0.4 Å, Al at 0.9 Å, Co at 1.3 Å"], "other_endings": [], "bonding": "shortest distance across 2.29 Å (Co–S, the film's atom first); contacts within 1.17 times their covalent radii and 0.7 Å of both atoms' shortest: Co–S 2.1 per nm² at 2.29 Å, Si–S 2.1 per nm² at 2.35 Å, Al–S 2.1 per nm² at 2.54 Å, Co–Bi 2.1 per nm² at 2.84 Å, Si–Bi 2.1 per nm² at 2.90 Å", "structure": {"cell_A": [[3.951, 0.0, 0.0], [0.0, 11.852, 0.0], [0.0, 0.0, 51.84]], "symbols": "S Bi S Bi O O Bi S Bi S S Bi S Bi O O Bi S Bi S S Bi S Bi O O Bi S Bi S S Bi S Bi O O Bi S Bi S S Bi S Bi O O Bi S Bi S S Bi S Bi O O Bi S Bi S Si Co Al Co Si Si Co Al Co Si Si Co Al Co Si Si Co Al Co Si Si Co Al Co Si Si Co Al Co Si Si Co Al Co Si Si Co Al Co Si Si Co Al Co Si Si Co Al Co Si", "substrate_atoms": 60, "positions_from_the_learned_potential_A": [[0.0, 1.98, 6.57], [1.97, 0.0, 6.91], [1.98, 0.0, 9.39], [0.0, 1.98, 10.73], [0.0, 0.0, 11.98], [1.98, 1.98, 11.98], [1.98, 0.0, 13.24], [0.0, 1.98, 14.59], [0.0, 1.98, 17.09], [1.98, 0.0, 17.45], [0.0, 1.98, 20.43], [1.98, 0.0, 20.79], [1.98, 0.0, 23.3], [0.0, 1.98, 24.65], [0.0, 0.0, 25.9], [1.98, 1.98, 25.9], [1.98, 0.0, 27.16], [3.95, 1.95, 28.48], [0.01, 2.04, 30.98], [1.99, 0.04, 31.51], [0.0, 5.93, 6.57], [1.97, 3.95, 6.91], [1.98, 3.95, 9.39], [0.0, 5.93, 10.73], [0.0, 3.95, 11.98], [1.98, 5.93, 11.98], [1.98, 3.95, 13.24], [0.0, 5.93, 14.59], [0.0, 5.93, 17.09], [1.98, 3.95, 17.45], [0.0, 5.93, 20.43], [1.98, 3.95, 20.79], [1.98, 3.95, 23.3], [0.0, 5.93, 24.65], [0.0, 3.95, 25.9], [1.98, 5.93, 25.9], [1.98, 3.95, 27.16], [0.01, 5.93, 28.53], [0.01, 5.93, 31.13], [1.99, 3.96, 31.39], [0.0, 9.88, 6.57], [1.97, 7.9, 6.91], [1.98, 7.9, 9.39], [0.0, 9.88, 10.73], [0.0, 7.9, 11.98], [1.98, 9.88, 11.98], [1.98, 7.9, 13.24], [0.0, 9.88, 14.59], [0.0, 9.88, 17.09], [1.98, 7.9, 17.45], [0.0, 9.88, 20.43], [1.98, 7.9, 20.79], [1.98, 7.9, 23.3], [0.0, 9.88, 24.65], [0.0, 7.9, 25.9], [1.98, 9.88, 25.9], [1.98, 7.9, 27.16], [0.0, 9.91, 28.59], [0.01, 9.94, 31.08], [1.99, 7.9, 31.35], [1.98, 5.6, 45.27], [0.01, 6.78, 45.01], [1.99, 8.19, 44.91], [0.01, 9.45, 44.3], [0.01, 4.83, 43.95], [0.01, 7.59, 42.9], [1.99, 8.96, 42.5], [0.01, 10.26, 42.11], [0.01, 5.64, 41.66], [1.98, 7.03, 41.31], [1.99, 9.71, 40.26], [1.99, 5.16, 39.88], [0.01, 6.46, 39.46], [1.99, 7.76, 39.04], [0.01, 9.14, 38.66], [1.99, 5.9, 37.62], [0.01, 7.28, 37.23], [1.99, 8.6, 36.83], [0.01, 9.89, 36.44], [0.01, 5.29, 36.08], [0.01, 8.12, 34.93], [1.99, 9.41, 34.65], [0.01, 10.7, 34.17], [0.01, 6.1, 33.96], [1.99, 7.3, 33.6], [0.01, 11.53, 45.27], [1.99, 0.85, 45.01], [0.01, 2.26, 44.91], [1.99, 3.52, 44.3], [1.98, 10.76, 43.95], [1.99, 1.66, 42.9], [0.01, 3.04, 42.5], [1.99, 4.33, 42.11], [1.99, 11.57, 41.66], [0.01, 1.1, 41.31], [0.01, 3.78, 40.26], [0.01, 11.09, 39.88], [1.99, 0.54, 39.46], [0.01, 1.83, 39.04], [1.99, 3.21, 38.66], [0.01, 11.83, 37.62], [1.99, 1.35, 37.27], [0.01, 2.66, 36.85], [1.98, 3.97, 36.43], [1.98, 11.29, 36.01], [1.99, 2.15, 35.02], [0.01, 3.48, 34.68], [1.98, 4.61, 33.77], [1.99, 0.22, 33.76], [0.01, 1.41, 33.8]], "relaxed_positions_A": [[0.0, 1.98, 6.57], [1.97, 0.0, 6.91], [1.98, 0.0, 9.39], [0.0, 1.98, 10.73], [0.0, 0.0, 11.98], [1.98, 1.98, 11.98], [1.98, 0.0, 13.24], [0.0, 1.98, 14.59], [0.0, 1.98, 17.09], [1.98, 0.0, 17.45], [0.0, 1.98, 20.43], [1.98, 0.0, 20.79], [1.98, 0.0, 23.3], [0.0, 1.98, 24.65], [0.0, 0.0, 25.9], [1.98, 1.98, 25.9], [1.98, 0.0, 27.16], [3.95, 1.95, 28.43], [0.01, 2.0, 30.93], [1.98, 0.03, 31.45], [0.0, 5.93, 6.57], [1.97, 3.95, 6.91], [1.98, 3.95, 9.39], [0.0, 5.93, 10.73], [0.0, 3.95, 11.98], [1.98, 5.93, 11.98], [1.98, 3.95, 13.24], [0.0, 5.93, 14.59], [0.0, 5.93, 17.09], [1.98, 3.95, 17.45], [0.0, 5.93, 20.43], [1.98, 3.95, 20.79], [1.98, 3.95, 23.3], [0.0, 5.93, 24.65], [0.0, 3.95, 25.9], [1.98, 5.93, 25.9], [1.98, 3.95, 27.16], [0.0, 5.92, 28.53], [0.01, 5.91, 31.19], [1.98, 3.92, 31.38], [0.0, 9.88, 6.57], [1.97, 7.9, 6.91], [1.98, 7.9, 9.39], [0.0, 9.88, 10.73], [0.0, 7.9, 11.98], [1.98, 9.88, 11.98], [1.98, 7.9, 13.24], [0.0, 9.88, 14.59], [0.0, 9.88, 17.09], [1.98, 7.9, 17.45], [0.0, 9.88, 20.43], [1.98, 7.9, 20.79], [1.98, 7.9, 23.3], [0.0, 9.88, 24.65], [0.0, 7.9, 25.9], [1.98, 9.88, 25.9], [1.98, 7.9, 27.16], [0.0, 9.9, 28.58], [0.01, 9.93, 31.08], [1.98, 7.88, 31.35], [1.98, 5.62, 45.33], [0.01, 6.8, 45.06], [1.98, 8.21, 44.96], [0.01, 9.47, 44.36], [0.01, 4.85, 44.0], [0.01, 7.61, 42.95], [1.99, 8.99, 42.55], [0.01, 10.28, 42.16], [0.01, 5.67, 41.71], [1.98, 7.05, 41.36], [1.98, 9.73, 40.31], [1.98, 5.18, 39.93], [0.01, 6.49, 39.51], [1.98, 7.78, 39.09], [0.01, 9.16, 38.71], [1.98, 5.9, 37.69], [0.01, 7.28, 37.23], [1.98, 8.64, 36.87], [0.01, 9.91, 36.47], [0.01, 5.27, 36.17], [0.01, 8.16, 34.94], [1.98, 9.43, 34.68], [0.01, 10.71, 34.18], [0.01, 6.11, 34.03], [1.98, 7.35, 33.64], [0.01, 11.55, 45.33], [1.98, 0.88, 45.06], [0.01, 2.29, 44.96], [1.99, 3.54, 44.36], [1.98, 10.78, 44.0], [1.98, 1.69, 42.95], [0.01, 3.06, 42.55], [1.98, 4.36, 42.16], [1.98, 11.59, 41.71], [0.01, 1.13, 41.36], [0.01, 3.81, 40.31], [0.01, 11.11, 39.93], [1.98, 0.56, 39.51], [0.01, 1.86, 39.09], [1.98, 3.23, 38.71], [0.01, 11.83, 37.67], [1.98, 1.36, 37.3], [0.01, 2.66, 36.9], [1.98, 3.98, 36.46], [1.98, 11.31, 36.02], [1.98, 2.12, 35.08], [0.01, 3.49, 34.72], [1.98, 4.6, 33.82], [1.98, 0.26, 33.72], [0.01, 1.48, 33.78]], "largest_force_eV_per_A": 0.019}, "notes_on_the_results": {"warnings": ["The comparison with measurements had no search of the whole zone, and took every spin–orbit shift from r²SCAN, so it doesn't test how the edges of Bi₂OS₂ are found here."], "why_null": "Values of electron_barrier_eV, hole_barrier_eV and interface_dipole_eV that aren't known to be sound are left out."}, "run_times": ["structure search with the learned potential PET-MAD and D3 (110 atoms): 260 s on 16 vCPUs (AMD EPYC).", "r²SCAN+rVV10 potentials and edges of a bulk crystal in our DFT code (10 atoms): 5 s on 16 vCPUs (AMD EPYC).", "HSE06 band edges of a bulk crystal in our DFT code (10 atoms): 9 s on 16 vCPUs (AMD EPYC).", "r²SCAN+rVV10 relaxation of a slab in our DFT code, 3 runs (50 to 110 atoms): 39 to 765 s each on 16 vCPUs (AMD EPYC, Intel Xeon).", "r²SCAN+rVV10 single point of a slab in our DFT code, 3 runs (50 to 110 atoms): 53 to 269 s each on 16 vCPUs (AMD EPYC).", "HSE06 band edges of Bi₂OS₂, at listed points and over the zone, in our DFT code (10 atoms): 23 s on 16 vCPUs (Intel Xeon).", "HSE06 band edges of Bi₂OS₂ over the zone, without and with spin–orbit coupling, each started from r²SCAN, in our DFT code (10 atoms): 63 s on 16 vCPUs (Intel Xeon)."]}